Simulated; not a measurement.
{"material": "P6₃/mmc Ti₃Al(10-10) on P2₁/c ZrO₂(110)", "family": "metals on semiconductors and insulators", "design": {"substrate": "ZrO2", "film": "Ti3Al", "fit": 1}, "method": "One abrupt interface between two stoichiometric slabs in vacuum, at 0 K, with the film strained to the substrate. Indices are on the axes of each space group's standard setting. Each crystal was relaxed beforehand in r²SCAN+rVV10 in VASP. The learned potential PET-MAD ranked its faces and endings, and with D3 chose the arrangement, and but for magnetic metals and some other magnets set the film's thinning and inner displacements and each slab's far face, which DFT holds as they are. r²SCAN+rVV10 in our DFT code (PAW, 480 eV, dipole correction) relaxed up to 6 Å on each side of the interface, and the same atoms of each slab alone, for up to three pairs of endings. The values are those of the pair with the highest work of separation less the cost of its two cuts, which is the potential's less what the bare slabs gain in DFT. Band edges are those of the unstrained bulk crystals in HSE06, plus any spin–orbit shift from r²SCAN in VASP, lined up by the atoms' potentials in each slab's middle, and followed to the interface along any field there.", "check_against_measurements": {"summary": "The barriers were compared with published measurements on 249 pairs, whatever face was measured and with a pair's two barriers related by its measured gap, and were 0.45 eV off for electrons and 0.53 for holes (root mean square), with the largest misses on wide gaps. Their differences between two substrates under one metal beat predicting none, though for electrons only narrowly without the gaps of over 5 eV, but those between two metals on one substrate didn't: they were 0.44 eV off against 0.38, though 70% of those measured at 0.2 eV or more had the right sign. The works were compared with those of 62 pairs, mostly from liquid drops on ceramics or glass and then raised by 28% (the median by which the solid metals' calculated surface energies exceed their liquids' measured surface tensions), and were 0.76 J/m² too high on average, most of all on nitrides, SiC and diamond, and their differences were worse than predicting none (1.04 against 0.54 J/m²). The dipole is unchecked. Where two metals' barriers were calculated to differ by 0.65 eV or more, the measured difference was typically a third of that, so a ranking of metals is the calculation's, and may not hold in real contacts. The 25 electron barriers that were calculated at 0.6 eV or less, with 1.5 eV or more for holes, were 0.5 eV too low on average. About a fifth of the library was added after this comparison: most of its magnets, ordered alloys and semimetals, every crystal of over 24 atoms, and those with Pr, Nd or a noble gas. Eleven electron barriers with those metals, seven of them Cr's, were then 0.77 eV off, or 0.43 without Cr on BN, which was 2.2 eV too low. Three more were stopped unfinished.", "properties": {"electron barrier": {"bar": "missed, with an error in a change of substrate of 0.63 eV, against a bar of 0.40 and 1.31 for predicting no change", "least_change_taken_as_resolved": "0.65 eV"}, "hole barrier": {"bar": "missed, with an error in a change of substrate of 0.80 eV, against a bar of 0.40 and 1.71 for predicting no change", "least_change_taken_as_resolved": "0.8 eV"}}, "failed": {"a barrier's change between two metals on one substrate": "an error of 0.44 eV, against a bar of 0.40 and 0.38 for predicting no change", "work of separation": "an error in a change of 1.04 J/m², against a bar of 0.45 and 0.54 for predicting no change"}}, "known_limit": "Against measurements of liquid metals on crystals with a gap, this method's works of separation did worse than predicting no change. They are those of ideal, clean faces, and can be many times the measured ones, above all on diamond, SiC and nitrides.", "warnings": ["Nothing tests how far the two crystals would react in time, or whether this interface could be grown. Other faces, endings or oxygen contents can give very different values."], "caution": "Some of these results are doubtful; see the notes after them.", "substrate": {"formula": "ZrO2", "space_group": "P2_1/c", "lattice_lengths_A": [5.141, 5.22, 5.318], "face": "(110)", "cells_in_the_ending": 1, "outer_planes_before_relaxing": "ZrO₃, Zr at 0.5 Å, O at 0.8 Å, O at 1.5 Å", "on_the_relaxed_bare_face": "each element's outermost atom lies at a depth of 0.0 Å for O and 0.4 Å for Zr", "hse06_gap_eV": 5.2, "r2scan_rvv10_gap_without_spin_orbit_coupling_eV": 4.13, "spin_orbit_coupling_included": true, "bare_ionisation_energy_eV": 6.92, "bare_electron_affinity_eV": 1.72}, "film": {"formula": "Ti3Al", "space_group": "P6_3/mmc", "lattice_lengths_A": [5.74, 5.74, 4.624], "face": "(10-10)", "cells_in_the_ending": 1, "outer_planes_before_relaxing": "Ti₂, TiAl at 0.8 Å, TiAl at 2.5 Å", "on_the_relaxed_bare_face": "each element's outermost atom lies at a depth of 0.0 Å for Ti and 0.7 Å for Al", "note": "The lattice lengths are the unstrained crystal's, and the bare levels the strained film's.", "bare_work_function_eV": 3.55}, "fit": "3 cells of Ti₃Al(10-10) on 2 of ZrO₂(110), with [1-213] along [1-10], in 77.4 Å² and 192 atoms; the film is strained by −0.4% and −2.3% in the plane and +1.3% along its normal", "values": {"electron_barrier_eV": 1.18, "hole_barrier_eV": 4.02, "work_of_separation_J_per_m2": 2.44, "shortest_distance_across_A": 2.0, "interface_dipole_eV": 0.65}, "standard_errors": {}, "definitions": {"electron_barrier_eV": "The substrate's conduction edge less the Fermi level.", "hole_barrier_eV": "The Fermi level less the substrate's valence edge.", "work_of_separation_J_per_m2": "The energy to part the interface into two relaxed slabs, with the film still strained.", "shortest_distance_across_A": "The shortest distance between an atom of the substrate and one of the film.", "interface_dipole_eV": "How far joining raises the film's levels against the substrate's, from where a common vacuum level puts them."}, "search": ["the learned potential PET-MAD, with D3's dispersion, relaxed 32 placings of 2 pairs of endings, and has a work of separation of 2.71 J/m² for this one", "ZrO₂ ends, before relaxing and in one cell of its face, in ZrO₃, Zr at 0.5 Å, O at 0.8 Å, O at 1.5 Å", "Ti₃Al ends, before relaxing and in one cell of its face, in Ti₂, TiAl at 0.8 Å, TiAl at 2.5 Å"], "other_endings": ["in the same DFT with Ti₃Al ending in TiAl, Ti₂ at 0.8 Å, Ti₂ at 2.5 Å, which ranks 0.41 J/m² behind: electron barrier 1.01 eV, hole barrier 4.19 eV, dipole +1.42 eV and work of separation 1.92 J/m², with a bare work function of 4.15 eV for Ti₃Al and Al–O nearest across (its joined cell's furthest atom, of Ti, moved 0.79 Å)"], "bonding": "shortest distance across 2.00 Å (Ti–O, the film's atom first); contacts within 1.17 times their covalent radii and 0.7 Å of both atoms' shortest: Ti–O 15.5 per nm² at 2.00–2.33 Å, Al–Zr 3.9 per nm² at 2.82–3.38 Å, Ti–Zr 2.6 per nm² at 2.89–3.44 Å", "structure": {"cell_A": [[-0.831, 7.28, 0.0], [-10.636, 0.0, 0.0], [0.0, 0.0, 44.8]], "symbols": "O O O Zr Zr O O Zr Zr O O O O O O Zr Zr O O Zr Zr O O O O O O Zr Zr O O Zr Zr O O O O O O Zr Zr O O Zr Zr O O O O O O Zr Zr O O Zr Zr O O O O O O Zr Zr O O Zr Zr O O O O O O Zr Zr O O Zr Zr O O O O O O Zr Zr O O Zr Zr O O O O O O Zr Zr O O Zr Zr O O O O O O Zr Zr O O Zr Zr O O O Ti Ti Al Ti Ti Al Ti Ti Ti Ti Al Ti Ti Al Ti Ti Ti Ti Al Ti Ti Al Ti Ti Ti Ti Al Ti Ti Al Ti Ti Ti Ti Al Ti Ti Al Ti Ti Ti Ti Al Ti Ti Al Ti Ti Ti Ti Al Ti Ti Al Ti Ti Ti Ti Al Ti Ti Al Ti Ti Ti Ti Al Ti Ti Al Ti Ti", "substrate_atoms": 120, "positions_from_the_learned_potential_A": [[-2.54, 4.17, 6.59], [-5.06, 4.27, 6.65], [-2.24, 7.17, 6.72], [-3.88, 2.59, 6.97], [-3.78, 5.93, 7.09], [-4.01, 0.49, 6.93], [-10.88, 2.27, 8.09], [-1.21, 4.09, 8.22], [-0.38, 0.22, 8.37], [-2.88, 2.71, 8.62], [-5.26, 5.82, 8.68], [-2.62, 5.72, 8.8], [-1.58, 0.65, 10.15], [-4.23, 0.74, 10.23], [-1.22, 3.64, 10.32], [-3.87, 6.25, 10.46], [-2.95, 2.4, 10.66], [-3.88, 4.22, 10.9], [-5.62, 5.97, 11.63], [-0.36, 0.51, 11.94], [-5.62, 3.96, 12.13], [-2.96, 6.59, 12.24], [-4.39, 2.19, 12.35], [-1.73, 2.24, 12.4], [-1.59, 4.42, 13.79], [-4.25, 4.47, 13.85], [-0.36, 0.07, 13.95], [-3.02, 2.69, 14.06], [-2.96, 6.15, 14.25], [-3.02, 0.69, 14.56], [-4.79, 2.43, 15.27], [-5.68, 4.26, 15.58], [-4.79, 0.43, 15.77], [-2.13, 3.06, 15.88], [-4.39, 5.93, 15.98], [-1.73, 5.98, 16.04], [-0.76, 0.88, 17.43], [-3.42, 0.94, 17.48], [-5.68, 3.81, 17.59], [-3.02, 6.44, 17.7], [-2.13, 2.61, 17.89], [-3.02, 4.44, 18.2], [-4.8, 6.17, 18.91], [-4.84, 0.74, 19.16], [-4.79, 4.18, 19.4], [-2.14, 6.81, 19.54], [-3.56, 2.41, 19.68], [-0.9, 2.46, 19.7], [-0.76, 4.67, 20.99], [-3.45, 4.69, 21.17], [-4.82, 0.24, 21.15], [-2.18, 3.0, 21.32], [-2.04, 6.36, 21.55], [-2.06, 0.98, 21.83], [-3.96, 2.61, 22.85], [-4.86, 4.52, 23.01], [-3.77, 0.52, 22.85], [-1.54, 3.74, 23.15], [-3.42, 6.12, 23.38], [-0.79, 6.31, 23.37], [-7.86, 4.17, 6.59], [-10.38, 4.27, 6.65], [-7.55, 7.17, 6.72], [-9.2, 2.59, 6.97], [-9.1, 5.93, 7.09], [-9.33, 0.49, 6.93], [-5.56, 2.27, 8.09], [-6.53, 4.09, 8.22], [-5.7, 0.22, 8.37], [-8.2, 2.71, 8.62], [-10.58, 5.82, 8.68], [-7.94, 5.72, 8.8], [-6.9, 0.65, 10.15], [-9.55, 0.74, 10.23], [-6.54, 3.64, 10.32], [-9.19, 6.25, 10.46], [-8.27, 2.4, 10.66], [-9.2, 4.22, 10.9], [-10.94, 5.97, 11.63], [-5.68, 0.51, 11.94], [-10.94, 3.96, 12.13], [-8.28, 6.59, 12.24], [-9.71, 2.19, 12.35], [-7.05, 2.24, 12.4], [-6.91, 4.42, 13.79], [-9.57, 4.47, 13.85], [-5.68, 0.07, 13.95], [-8.34, 2.69, 14.06], [-8.28, 6.15, 14.25], [-8.34, 0.69, 14.56], [-10.11, 2.43, 15.27], [-11.0, 4.26, 15.58], [-10.11, 0.43, 15.77], [-7.45, 3.06, 15.88], [-9.71, 5.93, 15.98], [-7.05, 5.98, 16.04], [-6.08, 0.88, 17.43], [-8.74, 0.94, 17.48], [-10.99, 3.81, 17.59], [-8.34, 6.44, 17.7], [-7.45, 2.61, 17.89], [-8.34, 4.44, 18.2], [-10.1, 6.18, 18.91], [-10.16, 0.72, 19.18], [-10.09, 4.16, 19.38], [-7.45, 6.8, 19.51], [-8.85, 2.36, 19.68], [-6.21, 2.47, 19.7], [-6.08, 4.59, 21.15], [-8.73, 4.56, 21.08], [-10.11, 0.28, 21.2], [-7.46, 2.94, 21.35], [-7.35, 6.32, 21.46], [-7.32, 0.96, 21.87], [-9.27, 2.59, 22.88], [-10.19, 4.45, 22.85], [-9.02, 0.47, 22.89], [-6.77, 3.52, 23.43], [-8.74, 5.97, 23.06], [-6.18, 6.31, 23.39], [-7.24, 1.2, 38.2], [-5.67, 3.73, 38.21], [-4.54, 1.25, 37.5], [-6.87, 6.1, 37.36], [-6.45, 2.47, 35.88], [-4.96, 4.89, 35.77], [-5.29, 0.02, 34.97], [-3.79, 2.48, 34.97], [-5.71, 3.69, 33.29], [-7.21, 1.22, 33.29], [-6.87, 6.1, 32.45], [-4.54, 1.25, 32.39], [-4.96, 4.89, 30.83], [-6.45, 2.46, 30.77], [-3.8, 2.44, 29.94], [-5.29, 0.06, 29.94], [-7.18, 1.3, 28.19], [-5.67, 3.65, 28.28], [-4.54, 1.3, 27.44], [-6.93, 6.04, 27.34], [-6.51, 2.71, 25.27], [-4.9, 4.83, 25.93], [-5.35, 0.05, 25.21], [-3.83, 2.48, 24.98], [-0.43, 3.63, 38.2], [-9.49, 6.16, 38.21], [-8.36, 3.68, 37.5], [-9.86, 1.25, 37.36], [-10.28, 4.89, 35.88], [-7.95, 0.04, 35.77], [-9.11, 2.45, 34.97], [-7.61, 4.91, 34.97], [-9.53, 6.12, 33.29], [-11.03, 3.65, 33.29], [-9.86, 1.25, 32.45], [-8.36, 3.67, 32.39], [-7.95, 0.03, 30.83], [-10.28, 4.89, 30.77], [-7.62, 4.86, 29.94], [-9.11, 2.48, 29.94], [-10.98, 3.69, 28.31], [-9.55, 6.12, 28.29], [-8.29, 3.67, 27.37], [-9.9, 1.28, 27.46], [-10.24, 4.87, 25.99], [-8.01, 0.17, 25.82], [-9.23, 2.52, 24.97], [-7.7, 5.13, 24.63], [-4.25, 6.05, 38.2], [-1.85, 1.3, 38.21], [-1.55, 6.11, 37.5], [-3.04, 3.68, 37.36], [-2.63, 0.04, 35.88], [-1.14, 2.47, 35.77], [-2.3, 4.88, 34.97], [-10.61, 0.06, 34.97], [-1.88, 1.27, 33.29], [-4.21, 6.08, 33.29], [-3.05, 3.67, 32.45], [-1.55, 6.1, 32.39], [-1.14, 2.46, 30.83], [-2.63, 0.03, 30.77], [-10.61, 0.01, 29.94], [-2.3, 4.91, 29.94], [-4.25, 6.14, 28.27], [-1.91, 1.21, 28.25], [-1.61, 6.08, 27.46], [-2.95, 3.71, 27.37], [-3.54, 7.27, 25.75], [-1.16, 2.43, 25.81], [-2.16, 4.87, 24.67], [-0.85, 7.25, 25.17]], "relaxed_positions_A": [[-2.54, 4.17, 6.59], [-5.06, 4.27, 6.65], [-2.24, 7.17, 6.72], [-3.88, 2.59, 6.97], [-3.78, 5.93, 7.09], [-4.01, 0.49, 6.93], [-10.88, 2.27, 8.09], [-1.21, 4.09, 8.22], [-0.38, 0.22, 8.37], [-2.88, 2.71, 8.62], [-5.26, 5.82, 8.68], [-2.62, 5.72, 8.8], [-1.58, 0.65, 10.15], [-4.23, 0.74, 10.23], [-1.22, 3.64, 10.32], [-3.87, 6.25, 10.46], [-2.95, 2.4, 10.66], [-3.88, 4.22, 10.9], [-5.62, 5.97, 11.63], [-0.36, 0.51, 11.94], [-5.62, 3.96, 12.13], [-2.96, 6.59, 12.24], [-4.39, 2.19, 12.35], [-1.73, 2.24, 12.4], [-1.59, 4.42, 13.79], [-4.25, 4.47, 13.85], [-0.36, 0.07, 13.95], [-3.02, 2.69, 14.06], [-2.96, 6.15, 14.25], [-3.02, 0.69, 14.56], [-4.79, 2.43, 15.27], [-5.68, 4.26, 15.58], [-4.79, 0.43, 15.77], [-2.13, 3.06, 15.88], [-4.39, 5.93, 15.98], [-1.73, 5.98, 16.04], [-0.76, 0.88, 17.43], [-3.42, 0.94, 17.48], [-5.68, 3.81, 17.59], [-3.02, 6.44, 17.7], [-2.13, 2.61, 17.89], [-3.02, 4.44, 18.2], [-4.83, 6.15, 18.89], [-4.84, 0.72, 19.2], [-4.76, 4.16, 19.46], [-2.16, 6.83, 19.52], [-3.56, 2.35, 19.66], [-0.9, 2.5, 19.71], [-0.67, 4.64, 21.16], [-3.3, 4.64, 20.91], [-4.78, 0.16, 21.18], [-2.18, 3.0, 21.4], [-2.05, 6.29, 21.5], [-2.05, 0.96, 21.88], [-4.05, 2.59, 22.94], [-5.1, 4.46, 23.44], [-3.74, 0.46, 22.9], [-1.74, 3.78, 23.28], [-3.52, 5.91, 23.05], [-0.91, 6.43, 23.41], [-7.86, 4.17, 6.59], [-10.38, 4.27, 6.65], [-7.55, 7.17, 6.72], [-9.2, 2.59, 6.97], [-9.1, 5.93, 7.09], [-9.33, 0.49, 6.93], [-5.56, 2.27, 8.09], [-6.53, 4.09, 8.22], [-5.7, 0.22, 8.37], [-8.2, 2.71, 8.62], [-10.58, 5.82, 8.68], [-7.94, 5.72, 8.8], [-6.9, 0.65, 10.15], [-9.55, 0.74, 10.23], [-6.54, 3.64, 10.32], [-9.19, 6.25, 10.46], [-8.27, 2.4, 10.66], [-9.2, 4.22, 10.9], [-10.94, 5.97, 11.63], [-5.68, 0.51, 11.94], [-10.94, 3.96, 12.13], [-8.28, 6.59, 12.24], [-9.71, 2.19, 12.35], [-7.05, 2.24, 12.4], [-6.91, 4.42, 13.79], [-9.57, 4.47, 13.85], [-5.68, 0.07, 13.95], [-8.34, 2.69, 14.06], [-8.28, 6.15, 14.25], [-8.34, 0.69, 14.56], [-10.11, 2.43, 15.27], [-11.0, 4.26, 15.58], [-10.11, 0.43, 15.77], [-7.45, 3.06, 15.88], [-9.71, 5.93, 15.98], [-7.05, 5.98, 16.04], [-6.08, 0.88, 17.43], [-8.74, 0.94, 17.48], [-10.99, 3.81, 17.59], [-8.34, 6.44, 17.7], [-7.45, 2.61, 17.89], [-8.34, 4.44, 18.2], [-10.15, 6.18, 18.87], [-10.18, 0.73, 19.19], [-10.11, 4.2, 19.45], [-7.48, 6.84, 19.53], [-8.85, 2.36, 19.67], [-6.22, 2.49, 19.69], [-6.07, 4.45, 21.41], [-8.59, 4.65, 20.88], [-10.12, 0.28, 21.17], [-7.56, 2.93, 21.27], [-7.36, 6.28, 21.49], [-7.31, 0.96, 21.9], [-9.15, 2.68, 22.86], [-10.42, 4.49, 23.34], [-9.06, 0.5, 22.87], [-7.05, 3.61, 24.23], [-8.81, 5.94, 23.03], [-6.26, 6.38, 23.51], [-7.12, 1.35, 38.45], [-5.55, 3.88, 38.46], [-4.42, 1.4, 37.75], [-6.75, 6.25, 37.61], [-6.33, 2.62, 36.13], [-4.84, 5.04, 36.02], [-5.17, 0.17, 35.22], [-3.67, 2.63, 35.22], [-5.59, 3.85, 33.54], [-7.09, 1.37, 33.53], [-6.75, 6.25, 32.7], [-4.42, 1.4, 32.64], [-4.84, 5.04, 31.08], [-6.33, 2.61, 31.02], [-3.68, 2.59, 30.19], [-5.17, 0.21, 30.19], [-7.06, 1.43, 28.47], [-5.54, 3.81, 28.56], [-4.44, 1.45, 27.63], [-6.83, 6.18, 27.54], [-6.26, 2.8, 25.9], [-4.73, 5.03, 26.17], [-5.21, 0.08, 25.35], [-3.68, 2.58, 25.02], [-0.31, 3.78, 38.45], [-9.37, 6.31, 38.46], [-8.24, 3.83, 37.75], [-9.74, 1.4, 37.61], [-10.16, 5.04, 36.13], [-7.83, 0.19, 36.02], [-8.99, 2.6, 35.22], [-7.49, 5.06, 35.22], [-9.41, 6.27, 33.54], [-10.91, 3.8, 33.53], [-9.74, 1.4, 32.7], [-8.24, 3.82, 32.64], [-7.83, 0.18, 31.08], [-10.16, 5.04, 31.02], [-7.5, 5.01, 30.19], [-8.99, 2.63, 30.19], [-10.85, 3.86, 28.58], [-9.45, 6.26, 28.5], [-8.2, 3.8, 27.64], [-9.8, 1.45, 27.58], [-10.19, 4.9, 26.19], [-7.89, 0.3, 26.03], [-8.88, 2.63, 24.97], [-7.85, 5.37, 24.74], [-4.13, 6.2, 38.45], [-1.73, 1.46, 38.46], [-1.43, 6.26, 37.75], [-2.92, 3.83, 37.61], [-2.51, 0.19, 36.13], [-1.02, 2.62, 36.02], [-2.18, 5.03, 35.22], [-10.49, 0.21, 35.22], [-1.76, 1.42, 33.54], [-4.09, 6.23, 33.53], [-2.93, 3.82, 32.7], [-1.43, 6.25, 32.64], [-1.02, 2.61, 31.08], [-2.51, 0.18, 31.02], [-10.49, 0.16, 30.19], [-2.18, 5.06, 30.19], [-4.12, 6.3, 28.51], [-1.77, 1.35, 28.53], [-1.47, 6.22, 27.68], [-2.79, 3.8, 27.52], [-3.35, 7.53, 26.12], [-0.95, 2.6, 25.79], [-2.41, 5.19, 24.69], [-0.74, 7.28, 25.26]], "largest_force_eV_per_A": 0.118}, "notes_on_the_results": {"warnings": ["The joined cell has rearranged, moving an atom of O in ZrO₂ by 1.2 Å, and another search could end elsewhere.", "The crystals have begun to react or mix, and the values include that. These atoms have lost at least half of their shortest bonds to their own crystal, and are bonded to the other: 1 O of ZrO₂ (from Zr to Ti)."]}, "run_times": ["structure search with the learned potential PET-MAD and D3 (192 atoms): 306 s on 16 vCPUs (Intel Xeon).", "r²SCAN+rVV10 potentials and edges of a bulk crystal in our DFT code (12 atoms): 6 s on 16 vCPUs (AMD EPYC).", "HSE06 band edges of a bulk crystal in our DFT code (12 atoms): 7 s on 16 vCPUs (AMD EPYC).", "r²SCAN+rVV10 relaxation of a slab in our DFT code, 5 runs (72 to 192 atoms): 85 to 1,178 s each on 16 vCPUs (AMD EPYC, Intel Xeon).", "r²SCAN+rVV10 single point of a slab in our DFT code, 2 runs (192 atoms): 329 to 345 s each on 60 vCPUs (Intel Xeon).", "r²SCAN+rVV10 single point of a slab in our DFT code, 3 runs (72 to 120 atoms): 130 to 243 s each on 16 vCPUs (AMD EPYC, Intel Xeon)."]}